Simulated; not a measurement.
{"formula": "CsAtF", "space_group": "I4/mmm", "property": "orbital make-up of the electronic states", "method": {"name": "r²SCAN+rVV10, with Löwdin's projections of the states", "program": "our DFT code", "known_error": "In our tests on 61 crystals, our DFT code and VASP agreed within 0.05 eV on a centre and 1 point on a share nine times in ten, but another choice of orbitals often changes a share by 10 to 60% of itself, and typically moves a centre by 0.1 eV, or by 0.3 for an early metal's d and 0.7 for a metal's p."}, "notes": ["Our DFT code projects the states on free atoms' orbitals, made orthogonal by Löwdin's method, and our own script averages over energy, so counts and shares are approximate.", "A shell's centre is the mean energy of the middle 80% of its filled states, over all its element's atoms, and its marks are the means around their 10% and 90% points. Its count includes its share of the bonds, so a formally empty shell has one too.", "What a shell has below the lowest energy that is counted, as in the 2s bands of N, O and F, is left out, so its count can be short.", "Energies are from the valence-band top, and states are counted down to −12 eV, or −17 for Cs 5p. A shell may have gaps between its marks, so its centre is a mean and needn't be a level. Weight in a distant band can pull a mark far out, and the centre too.", "The shares of the highest filled and the lowest empty state are means over any states that are degenerate with them. Those within 0.3 eV can differ, since a flatter band nearby can outweigh that state.", "The rest of the states lies in shells that aren't named, such as most elements' outer s, or in no orbital, as between the atoms. Most metals' empty p shells aren't projected on, so their neighbours' counts and shares take in part of that weight.", "The empty d shell of Cs isn't projected on, so the other atoms' shares take in part of that weight.", "These states are calculated without spin–orbit coupling, which would split At 6p and Cs 5p.", "The remaining notes are on the crystal's structure and ground state.", "Nearly all the compounds of At from which the hull is built are copies of like elements' compounds, so a missing competing phase is likelier than usual.", "Spin–orbit coupling, left out unless a result names it, is strong in At. In our r²SCAN tests it raised four astatides' formation energies by 0.2 eV per At atom, lowered KAtF₄'s by as much, and narrowed the astatides' gaps by up to 0.9 eV.", "The gap in r²SCAN+rVV10 is typically 20 to 30% too narrow, by our tests.", "With spin–orbit coupling a gap in r²SCAN+rVV10 is usually too narrow, so it needn't be nearer the real one than the gap without."], "structure": {"cell": {"a": 4.357, "c": 21.853}, "sites": [["Cs", "4e", 0, 0, 0.1795], ["At", "4e", 0, 0, 0.4332], ["F", "4e", 0, 0, 0.3116]], "relaxed_in": "r²SCAN+rVV10", "starting_structure": "a guess, made by putting other elements into another crystal's structure, with its cell estimated from like compounds, by learned potentials and a fit to DFT's volumes"}, "values": {"filled_shells": {"Cs 5p": {"electrons_per_atom": 6.0, "centre_eV": -7.76, "lower_mark_eV": -8.1, "upper_mark_eV": -7.1}, "At 6p": {"electrons_per_atom": 4.9, "centre_eV": -1.89, "lower_mark_eV": -4.1, "upper_mark_eV": -0.4}, "F 2p": {"electrons_per_atom": 5.8, "centre_eV": -3.19, "lower_mark_eV": -4.2, "upper_mark_eV": -2.3}}, "shares_within_0.3_eV_of_the_valence_band_top_percent": {"At 6p": 97, "F 2p": 2, "the rest": 1}, "shares_within_0.3_eV_of_the_conduction_band_bottom_percent": {"At 6p": 75, "F 2p": 8, "the rest": 17}, "shares_of_the_highest_filled_state_percent": {"At 6p": 98, "F 2p": 2}, "shares_of_the_lowest_empty_state_percent": {"At 6p": 69, "F 2p": 6, "the rest": 25}}, "ground_state": {"method": "r²SCAN+rVV10", "program": "our DFT code", "energy_above_hull_meV_per_atom": 12, "magnetic_order": "none"}, "notes_on_the_results": {"notes": ["The highest energy at which Cs 5p holds most of the states is −7.40 eV, and the next band begins 2.65 eV above that."]}, "run_times": {"this_property": ["Our DFT code, r²SCAN+rVV10 single point with density of states (6 atoms, 6×6×6 k-mesh, 13×13×13 k-mesh for the density of states): 19 s on 16 vCPUs (Intel Xeon)."]}}